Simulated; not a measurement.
{"series": "Local modes of C_O–S_O(+1) across hosts", "what_changes": "the host", "about": "These values are gathered from the members' own records, and the series may have further members that aren't given here. A pair of members is compared in the methods that have both. The methods disagree on it if two put it in opposite orders, each by more than any stated margin, and it's otherwise too close to tell if one is within that margin. Signs are counted likewise. A percentage is null where the mean size is within the margin. Agreement between methods doesn't show that they're right.", "quantities": [{"quantity": "the harmonic wavenumber of the highest local vibrational mode of the defect's light atoms and their neighbours, in cm⁻¹", "methods_and_checks": ["Plane-wave PAW DFT in VASP, by finite displacements, in cells of 64 to 224 sites. Each method relaxes the defect itself, on one fixed lattice. A mode counts as local only outside the host's phonon bands, so a defect with none may still vibrate faster than one whose mode lies in a gap between them. Another method's value is for the mode that is highest in r²SCAN, though it may not be that method's own highest. It's r²SCAN's value times their ratio, which may be from a smaller cell or fewer k-points. A small v is a vacancy. For modes of heavier atoms, r²SCAN passed a check against 45 measured lines in semiconductors, with none in an oxide. It found no mode for one. Its harmonic values of the rest were 2.0% off on average and 9% at worst, and its changes between defects in one host were 8% off, with the right sign in 269 of the 270 that were over 3%. HSE06 was about 2% off, and PBEsol and RPBE 3 to 4% too low."], "members": [{"member": "monoclinic HfO₂", "note": "In r²SCAN it lies 3% above the host's phonon bands, but so near them that the longest longitudinal optical waves, which the cell lacks, may reach it. The light atom with the largest share is C (76%), which is nearest to S at 1.73 Å and Hf at 2.20 Å.", "r²SCAN": 848.0, "HSE06": 866.0, "PBEsol": 861.0, "RPBE": 841.0}, {"member": "α-quartz SiO₂", "note": "In r²SCAN it lies in the gap between the host's phonon bands, from 861 to 1062 cm⁻¹. The light atom with the largest share is C (78%), which is nearest to S at 1.77 Å and Si at 1.86 Å.", "r²SCAN": 965.0, "HSE06": 972.0, "PBEsol": 949.0, "RPBE": 954.0}], "agreement": {"margin": 10.0, "all methods": {"on_each_member's_sign": {"agree": 2, "disagree": 0}, "on_each_pair's_order": {"agree": 1, "disagree": 0}}, "HSE06 against r²SCAN": {"on_each_member's_sign": {"agree": 2, "disagree": 0}, "on_each_pair's_order": {"agree": 1, "disagree": 0}, "mean_difference": 12.5, "mean_absolute_difference_as_percent_of_the_mean_size": 1.4, "mean_absolute_difference_in_changes_between_members_as_percent_of_their_mean_size": 9.4}, "PBEsol against r²SCAN": {"on_each_member's_sign": {"agree": 2, "disagree": 0}, "on_each_pair's_order": {"agree": 1, "disagree": 0}, "mean_difference": -1.5, "mean_absolute_difference_as_percent_of_the_mean_size": 1.6, "mean_absolute_difference_in_changes_between_members_as_percent_of_their_mean_size": 24.8}, "RPBE against r²SCAN": {"on_each_member's_sign": {"agree": 2, "disagree": 0}, "on_each_pair's_order": {"agree": 1, "disagree": 0}, "mean_difference": -9.0, "mean_absolute_difference_as_percent_of_the_mean_size": 1.0, "mean_absolute_difference_in_changes_between_members_as_percent_of_their_mean_size": 3.4}}}]}